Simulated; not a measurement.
{"formula": "NaS3", "space_group": "P2_1/c", "property": "Bader charges", "method": {"name": "r²SCAN, with Bader's analysis of the density", "program": "our DFT code", "known_error": "In our tests on over 100 crystals, our DFT code's and VASP's mean charges of an element differed by 0.01 e in the median, and by about 0.3 e at most, in perchlorates, where our DFT code's match a calculation with all the electrons."}, "notes": ["Sites are numbered by element in the order of the structure's list, and are given only where an element's atoms differ by 0.05 e or more.", "A Bader charge is not an oxidation state: in a salt it's usually smaller, and in an alloy it also counts how the atoms share the space.", "Our own script averages the atoms' charges, and gives any maximum of the density on a bond between two like atoms of a non-metal or metalloid to those atoms."], "values": {"mean_charges_e": {"Na": 0.87, "S": -0.29}, "charges_of_unlike_sites_e": {"S1": -0.63, "S2": 0.09, "S3": -0.33}, "mean_basin_volumes_Å3": {"Na": 9.8, "S": 29.2}}, "structure": {"cell": {"a": 5.733, "b": 12.084, "c": 5.725, "beta": 100.47}, "sites": [["Na", "4e", 0.0075, 0.1254, 0.2565], ["S", "4e", 0.0472, 0.126, 0.7624], ["S", "4e", 0.408, 0.1238, 0.8626], ["S", "4e", 0.5, 0.1013, 0.2076]], "relaxed_in": "r²SCAN", "starting_structure": "a guess, made by putting other elements into another crystal's structure, and relaxing or resizing it with learned potentials"}, "ground_state": {"method": "r²SCAN", "program": "our DFT code", "energy_above_hull_meV_per_atom": 2, "magnetic_order": "none"}, "notes_on_the_results": {"notes": ["The remaining notes are on the crystal's structure and ground state.", "The crystal's relaxation began in space group Pc with 16 atoms in the primitive cell, and ended within 0.03 Å of the higher symmetry of space group P2_1/c.", "At its size, the gap in r²SCAN is typically 20 to 40% too narrow, by our tests, and can be under half the real one."]}, "run_times": {"this_property": ["Our DFT code, r²SCAN single point with Bader charges (16 atoms, 100 k-points): 19 s on 16 vCPUs (Intel Xeon)."]}}